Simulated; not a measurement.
{"formula": "AcOsH5", "space_group": "Cmcm", "property": "Bader charges", "method": {"name": "r²SCAN, with Bader's analysis of the density", "program": "our DFT code", "known_error": "In our tests on over 100 crystals, our DFT code's and VASP's mean charges of an element differed by 0.01 e in the median, and by about 0.3 e at most, in perchlorates, where our DFT code's match a calculation with all the electrons."}, "notes": ["Sites are numbered by element in the order of the structure's list, and are given only where an element's atoms differ by 0.05 e or more.", "A Bader charge is not an oxidation state: in a salt it's usually smaller, and in an alloy it also counts how the atoms share the space.", "Our own script averages the atoms' charges, and gives any maximum of the density on a bond between two like atoms of a non-metal or metalloid to those atoms.", "The values leave out spin–orbit coupling.", "The remaining notes are on the crystal's structure and ground state.", "The gap in r²SCAN is typically 20 to 30% too narrow, by our tests.", "With spin–orbit coupling a gap in r²SCAN is usually too narrow, so it needn't be nearer the real one than the gap without."], "values": {"mean_charges_e": {"Ac": 2.07, "Os": 0.2, "H": -0.45}, "charges_of_unlike_sites_e": {"H1": -0.39, "H2": -0.47}, "mean_basin_volumes_Å3": {"Ac": 22.9, "Os": 18.6, "H": 6.8}}, "structure": {"cell": {"a": 5.207, "b": 8.818, "c": 6.591}, "sites": [["Ac", "4c", 0, 0.3393, 0.25], ["Os", "4a", 0, 0, 0], ["H", "4c", 0, 0.9126, 0.25], ["H", "16h", 0.2409, 0.12, 0.0668]], "relaxed_in": "r²SCAN", "starting_structure": "a guess, made by putting other elements into another crystal's structure, and relaxing or resizing it with learned potentials"}, "ground_state": {"method": "r²SCAN", "program": "our DFT code", "energy_above_hull_meV_per_atom": 0, "magnetic_order": "none"}, "run_times": {"this_property": ["Our DFT code, r²SCAN single point with Bader charges (14 atoms, 240 k-points): 21 s on 4 vCPUs (Intel Xeon)."]}}